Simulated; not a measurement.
{"property": "how strain changes a point defect's energies", "host": "wurtzite AlN", "formula": "AlN", "defect": "O on a site of N paired with Sc on a site of Al", "symbol": "O_N–Sc_Al", "method": "Plane-wave PAW DFT, in a supercell of 300 sites with one k-point at Γ, Gaussian smearing of 0.01 eV and no symmetry, at 0 K and without vibrations, dispersion or spin–orbit coupling. Each charge starts from its own lowest site, structure and spin, which a search of many sites, rebonded shapes and random moves had found in r²SCAN and HSE06, without strain and with an older build. HSE06 relaxed the atoms to 0.005 eV/Å without strain, and to 0.01 at each strain of the series. DD-r²SCAN and r²SCAN each moved the atoms again, without strain. Each method has its own lattice and elastic constants, and its cutoff's middle is 510 eV in HSE06, 570 eV in DD-r²SCAN and 570 eV in r²SCAN. DD-r²SCAN is a dielectric-dependent global hybrid on r²SCAN, whose 23.6% of exact exchange is the inverse of r²SCAN's optical permittivity. G₀W₀ gives only the slope of the host's gap, on r²SCAN's orbitals and lattice and among 6×6×2 k-points, and warned that its gap or screening isn't converged. Each relaxed cell was searched for lower electronic states, with an open shell's net spin held. A strained one starts from the unstrained structure and magnetic order, so another form may come lower under strain. Dipoles come from the stress less the perfect supercell's, averaged over the defect's own symmetry. Charged formation energies have Kumagai and Oba's correction, with r²SCAN's static permittivity and its slope in the strain. Their dipoles take the band edge's own slope, in place of the program's estimated offset.", "known_error": "Against measurements, and as a share of their mean size, HSE06 missed the volumes of 12 dopants in Si, Ge, GaAs and diamond by 20% on average, the pressure shifts of 16 levels in Si, Ge, GaAs and InP by 19%, and the traceless dipoles of 6 defects in Si and diamond by 26%, with every clear sign right. Most of those levels' shifts are largely the band's own. No other host was checked, and so no oxide or nitride.", "definitions": "Strain and stress are positive in tension. The conventional cell's a lies along x and its b in the plane of x and y, and tensors are listed as xx, yy, zz, yz, xz and xy. The elastic dipole is minus the formation energy's slope in the strain, with the atoms' chemical potentials fixed. The relaxation volume is that energy's slope in the pressure, where 1 Å³ is 6.24 meV/GPa. It's the crystal's change of volume at a fixed number of sites. An atom's listed neighbours are only its nearest, and may leave out bonds that are over about a tenth longer. A charged defect's values depend on where its electrons go, and have the Fermi level tied to the valence band's top unless they name the conduction band. Where a strain splits either edge, dipoles and slopes take its mean, while the series takes the highest valence state and the lowest conduction one. Under biaxial strain the crystal is a film on the named plane with a free face, and under uniaxial stress a bar along the named direction with free sides, both by linear elasticity. Slopes are for the printed orientation under each equivalent plane or direction. The series takes at each sign the one that lowers the energy most, as if the defect could turn. Each charge is oriented and turned by itself, so the difference of two charges' printed slopes needn't be a level's. The values hold only for the printed form and its copies under the host's symmetry. Any form on an unlike site or along an unlike bond (basal instead of along c, or the reverse) wasn't strained, though it can lie close in energy and have slopes of the other sign.", "notes": [], "host_crystal": {"space_group": "P6_3mc", "a_b_c_Å": {"HSE06": [3.105, 3.105, 4.968], "DD-r²SCAN": [3.094, 3.094, 4.951], "r²SCAN": [3.107, 3.107, 4.979]}, "volume_per_atom_Å3": {"HSE06": 10.37, "DD-r²SCAN": 10.26, "r²SCAN": 10.41}, "bulk_modulus_GPa": {"HSE06": 212, "DD-r²SCAN": 220, "r²SCAN": 210}, "elastic_constants_in_HSE06_GPa": {"C11": 406, "C12": 140, "C13": 110, "C33": 381, "C44": 123, "C66": 133}, "band_gap_eV": {"HSE06": 5.62, "DD-r²SCAN": 6.79, "r²SCAN": 4.91}, "gap_under_pressure_meV_per_GPa": {"HSE06": 43.7, "DD-r²SCAN": 43.8, "r²SCAN": 42.1, "G₀W₀": 47.5}, "dipole_to_add_per_unit_charge_for_the_conduction_band_in_HSE06_eV": [12.2, 12.2, 4.4, 0.0, 0.0, 0.0]}, "states": [{"charge": 1, "net_spin_μB": 0, "structure_in_HSE06": {"point_group_within_0.1_Å": "m", "in_words": "One O has 3 Al at 1.91 to 1.94 Å and 1 Sc at 2.09 Å, and lies 0.24 Å from a site of N, which in the perfect crystal has 4 neighbours at a mean 1.89 Å. One Sc has 3 N at 2.01 to 2.05 Å and 1 O at 2.09 Å, and lies on a site of Al, which in the perfect crystal has 4 neighbours at a mean 1.89 Å.", "nearest_atoms_Å": ["O 0.00 1.00 -0.29", "Sc 0.00 -1.00 0.29", "Al 1.61 1.76 0.38", "Al -1.61 1.76 0.38", "Al 0.00 0.84 -2.22", "N 1.67 -1.98 -0.25", "N -1.67 -1.98 -0.25", "N 0.00 -1.00 2.34"]}, "Bader_charges_and_volumes_in_HSE06": "O -1.72 e and 14.0 Å³; Sc +1.95 e and 9.0 Å³; the perfect host's Al +2.48 e and 3.7 Å³; the perfect host's N -2.48 e and 17.0 Å³", "elastic_dipole_eV": {"HSE06": [4.6, 7.7, 9.3, -1.2, 0.0, 0.0], "DD-r²SCAN": [4.8, 8.1, 9.4, -1.2, 0.0, 0.0], "r²SCAN": [4.6, 7.8, 9.5, -1.2, 0.0, 0.0]}, "relaxation_volume_Å3": {"HSE06": 5.5, "DD-r²SCAN": 5.5, "r²SCAN": 5.7}, "relaxation_volume_with_the_Fermi_level_at_the_conduction_band_Å3": {"HSE06": 12.5, "DD-r²SCAN": 12.5, "r²SCAN": 12.4}, "slopes_of_the_formation_energy": {"meV_per_%_of_biaxial_strain": {"(0 0 1)": {"HSE06": -69, "DD-r²SCAN": -75, "r²SCAN": -71}}, "meV_per_%_of_strain_under_uniaxial_stress": {"[1 0 0]": {"HSE06": -5, "DD-r²SCAN": -6, "r²SCAN": -5}, "[1 1 0], [0 1 0]": {"HSE06": -34, "DD-r²SCAN": -37, "r²SCAN": -36}}}}, {"charge": 0, "net_spin_μB": 1, "structure_in_HSE06": {"point_group_within_0.04_Å": "1", "in_words": "One Sc has 3 N at 2.02 to 2.12 Å and 1 O at 2.14 Å, and lies on a site of Al, which in the perfect crystal has 4 neighbours at a mean 1.89 Å. One O has 3 Al at 1.83 to 1.95 Å and 1 Sc at 2.14 Å, and lies 0.35 Å from a site of N, which in the perfect crystal has 4 neighbours at a mean 1.89 Å. The largest moments, in μB, are 0.36 on Sc and 0.16 on Al.", "nearest_atoms_Å": ["Sc 0.92 -0.41 0.37", "O -0.92 0.41 -0.37", "Al -2.29 -0.56 0.39", "Al -0.69 0.38 -2.21", "Al -0.54 2.14 0.44", "N 2.65 0.43 -0.25", "N 0.94 -0.54 2.44", "N 0.92 -2.45 -0.22"]}, "Bader_charges_and_volumes_in_HSE06": "Sc +1.67 e and 10.4 Å³; O -1.77 e and 13.8 Å³", "elastic_dipole_eV": {"HSE06": [11.0, 11.0, 8.3, 0.6, 1.4, 0.7], "DD-r²SCAN": [11.4, 11.3, 8.5, 0.5, 1.5, 0.7], "r²SCAN": [10.9, 10.9, 8.5, 0.6, 1.5, 0.7]}, "relaxation_volume_Å3": {"HSE06": 7.6, "DD-r²SCAN": 7.5, "r²SCAN": 7.6}, "slopes_of_the_formation_energy": {"meV_per_%_of_biaxial_strain": {"(0 0 1)": {"HSE06": -172, "DD-r²SCAN": -178, "r²SCAN": -171}}, "meV_per_%_of_strain_under_uniaxial_stress": {"[1 0 0]": {"HSE06": -61, "DD-r²SCAN": -64, "r²SCAN": -61}, "[1 1 0]": {"HSE06": -68, "DD-r²SCAN": -71, "r²SCAN": -68}, "[0 1 0]": {"HSE06": -53, "DD-r²SCAN": -55, "r²SCAN": -54}}}}, {"charge": -1, "net_spin_μB": 0, "structure_in_HSE06": {"point_group_within_0.1_Å": "m", "in_words": "One Sc has 3 N at 2.05 to 2.19 Å, 1 O at 2.06 Å and 1 Al at 2.83 Å, and lies 0.23 Å from a site of Al, which in the perfect crystal has 4 neighbours at a mean 1.89 Å. One O lies between the sites, with 2 Al at 1.78 Å, 1 Al at 1.95 Å and 1 Sc at 2.06 Å. A site of N, which in the perfect crystal has 4 neighbours at a mean 1.89 Å, is empty, with 1 Sc at 1.71 Å and 3 Al at 1.95 to 2.02 Å from its middle.", "nearest_atoms_Å": ["Sc 1.05 -0.60 -0.07", "O -0.66 0.38 0.54", "Al -2.04 -0.69 0.25", "Al -0.42 2.12 0.25", "Al -0.33 0.19 -2.42", "Al -0.45 0.26 2.48", "N 1.16 -2.60 -0.53", "N 2.83 0.30 -0.53", "N 1.17 -0.67 2.11"]}, "Bader_charges_and_volumes_in_HSE06": "Sc +1.83 e and 9.4 Å³; O -1.77 e and 12.4 Å³", "elastic_dipole_eV": {"HSE06": [18.2, 18.8, 12.8, 2.6, -4.4, 0.5], "DD-r²SCAN": [18.9, 19.5, 13.4, 2.8, -4.8, 0.5], "r²SCAN": [18.2, 18.8, 12.4, 2.7, -4.6, 0.5]}, "relaxation_volume_Å3": {"HSE06": 12.4, "DD-r²SCAN": 12.4, "r²SCAN": 12.4}, "relaxation_volume_with_the_Fermi_level_at_the_conduction_band_Å3": {"HSE06": 5.4, "DD-r²SCAN": 5.4, "r²SCAN": 5.6}, "slopes_of_the_formation_energy": {"meV_per_%_of_biaxial_strain": {"(0 0 1)": {"HSE06": -297, "DD-r²SCAN": -309, "r²SCAN": -302}}, "meV_per_%_of_strain_under_uniaxial_stress": {"[1 0 0], [0 1 0]": {"HSE06": -101, "DD-r²SCAN": -106, "r²SCAN": -104}, "[1 1 0]": {"HSE06": -113, "DD-r²SCAN": -118, "r²SCAN": -116}}}}], "levels": [{"transition": "(+1/0)", "above_the_valence_band_eV": {"HSE06": 4.8, "DD-r²SCAN": 5.32, "r²SCAN": 4.19}, "growth_of_its_distance_from_the_valence_band_meV_per_GPa": {"HSE06": 13, "DD-r²SCAN": 12, "r²SCAN": 12}, "growth_of_its_distance_from_the_conduction_band_meV_per_GPa": {"HSE06": 31, "DD-r²SCAN": 31, "r²SCAN": 30}}, {"transition": "(0/-1)", "above_the_valence_band_eV": {"HSE06": 5.14, "DD-r²SCAN": 5.88, "r²SCAN": 4.68}, "growth_of_its_distance_from_the_valence_band_meV_per_GPa": {"HSE06": 30, "DD-r²SCAN": 31, "r²SCAN": 30}, "growth_of_its_distance_from_the_conduction_band_meV_per_GPa": {"HSE06": 13, "DD-r²SCAN": 13, "r²SCAN": 12}}], "agreement_of_the_methods": "Each of the defect's volumes and slopes has 3 methods. Of the 18 that aren't close to zero, they agree on every sign, and their range is a median 4% of the largest size. They agree on the order of the charges' volumes.", "series_in_HSE06": {"hydrostatic_pressure": {"volume_change_%": [-1.5, 0.0, 1.5], "pressure_GPa": [3.27, 0.0, -3.08], "band_gap_eV": [5.761, 5.623, 5.485], "charge_+1": {"change_in_formation_energy_meV": [111, 0, -108], "the_same_at_the_conduction_band_meV": [249, 0, -246], "mean_distance_from_O_to_its_3_nearest_Al_Å": [1.905, 1.917, 1.929], "mean_distance_from_Sc_to_its_3_nearest_N_Å": [2.015, 2.023, 2.031]}, "charge_0": {"change_in_formation_energy_meV": [151, 0, -149], "mean_distance_from_Sc_to_its_3_nearest_N_Å": [2.065, 2.074, 2.083], "mean_distance_from_O_to_its_3_nearest_Al_Å": [1.871, 1.882, 1.893]}, "charge_-1": {"change_in_formation_energy_meV": [246, 0, -244], "mean_distance_from_Sc_to_its_3_nearest_N_Å": [2.09, 2.098, 2.107], "mean_distance_from_O_to_its_3_nearest_Al_Å": [1.826, 1.835, 1.844]}, "(+1/0)_above_the_valence_band_eV": [4.842, 4.803, 4.762], "(0/-1)_above_the_valence_band_eV": [5.233, 5.137, 5.042]}, "biaxial_strain_on_(0 0 1)": {"strain_%": [-2.0, -1.0, 0.0, 1.0, 2.0], "stress_GPa": [-10.51, -5.05, 0.0, 4.65, 8.92], "volume_change_per_unit_strain": 1.42, "band_gap_eV": [6.014, 5.84, 5.623, 5.405, 5.189], "rise_of_the_valence_top_beyond_its_mean_slope_meV": [28, -2, 0, -4, -15], "charge_+1": {"change_in_formation_energy_meV": [149, 63, 0, -77, -166], "the_same_at_the_conduction_band_meV": [541, 280, 0, -294, -599], "mean_distance_from_O_to_its_3_nearest_Al_Å": [1.9, 1.909, 1.917, 1.926, 1.935], "mean_distance_from_Sc_to_its_3_nearest_N_Å": [2.004, 2.013, 2.023, 2.033, 2.043]}, "charge_0": {"change_in_formation_energy_meV": [313, 164, 0, -178, -370], "mean_distance_from_Sc_to_its_3_nearest_N_Å": [2.052, 2.063, 2.074, 2.085, 2.096], "mean_distance_from_O_to_its_3_nearest_Al_Å": [1.869, 1.875, 1.882, 1.889, 1.895]}, "charge_-1": {"change_in_formation_energy_meV": [546, 294, 0, -296, -594], "mean_distance_from_Sc_to_its_3_nearest_N_Å": [2.078, 2.088, 2.098, 2.109, 2.12], "mean_distance_from_O_to_its_3_nearest_Al_Å": [1.832, 1.832, 1.835, 1.839, 1.843]}, "(+1/0)_above_the_valence_band_eV": [4.966, 4.904, 4.803, 4.701, 4.598], "(0/-1)_above_the_valence_band_eV": [5.37, 5.267, 5.137, 5.019, 4.914]}, "uniaxial_stress_along_[1 0 0]_unless_another_is_named": {"strain_%": [-1.0, 0.0, 1.0], "stress_GPa": [-3.53, 0.0, 3.35], "volume_change_per_unit_strain": 0.51, "band_gap_eV": [5.698, 5.623, 5.544], "charge_+1": {"direction": ["[1 0 0]", null, "[1 1 0]"], "change_in_formation_energy_meV": [2, 0, -37], "the_same_at_the_conduction_band_meV": [77, 0, -116], "mean_distance_from_O_to_its_3_nearest_Al_Å": [1.91, 1.917, 1.918], "mean_distance_from_Sc_to_its_3_nearest_N_Å": [2.019, 2.023, 2.026]}, "charge_0": {"direction": ["[0 1 0]", null, "[1 1 0]"], "change_in_formation_energy_meV": [50, 0, -72], "mean_distance_from_Sc_to_its_3_nearest_N_Å": [2.07, 2.074, 2.078], "mean_distance_from_O_to_its_3_nearest_Al_Å": [1.882, 1.882, 1.889]}, "charge_-1": {"direction": ["[1 0 0]", null, "[1 1 0]"], "change_in_formation_energy_meV": [98, 0, -116], "mean_distance_from_Sc_to_its_3_nearest_N_Å": [2.095, 2.098, 2.103], "mean_distance_from_O_to_its_3_nearest_Al_Å": [1.834, 1.835, 1.838]}, "(+1/0)_above_the_valence_band_eV": [4.851, 4.803, 4.768], "(0/-1)_above_the_valence_band_eV": [5.185, 5.137, 5.093]}}, "run_times": ["HSE06 relaxation and search for lower states of the perfect supercell, in the DFT code (300 atoms): 30 s on one H100.", "HSE06 relaxation and search for lower states, in the DFT code, 3 runs (300 atoms): 33 to 38 s each on one H100.", "HSE06 relaxations and searches for lower states under strain of the perfect supercell, in the DFT code, 5 runs (300 atoms): 50 to 97 s each on one H200.", "HSE06 relaxations and searches for lower states under strain, in the DFT code, 3 runs (300 atoms): 205 to 241 s each on one H100.", "DD-r²SCAN relaxation and search for lower states of the perfect supercell, in the DFT code (300 atoms): 43 s on one H200.", "DD-r²SCAN relaxation and search for lower states, in the DFT code, 3 runs (300 atoms): 43 to 73 s each on one H100.", "r²SCAN relaxation and search for lower states of the perfect supercell, in the DFT code (300 atoms): 66 s on 16 vCPUs (AMD EPYC).", "r²SCAN relaxation and search for lower states, in the DFT code, 3 runs (300 atoms): 196 to 291 s each on 16 vCPUs (AMD EPYC 9755)."]}